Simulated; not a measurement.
{"series": "Adsorption of BuNH2 on metals with adsorbed O", "what_changes": "the metal, with its usual cover of O", "about": "These values are gathered from the members' own records, and the series may have further members that aren't given here. A pair of members is compared in the methods that have both. The methods disagree on it if two put it in opposite orders, each by more than any stated margin, and it's otherwise too close to tell if one is within that margin. Signs are counted likewise. A percentage is null where the mean size is within the margin. Agreement between methods doesn't show that they're right.", "quantities": [{"quantity": "adsorption energy, in eV", "methods_and_checks": ["Plane-wave PAW DFT, with one adsorbate in a periodic slab's cell. A learned potential proposed the poses, r²SCAN+rVV10 relaxed the best, and the other functionals took its lowest structure, which they relaxed again on metals and left as it was elsewhere, so another form may be lower in them. Each value is for the lowest structure found in which the adsorbate stays whole, counted from the clean slab and the free adsorbate, and is negative for binding. A member that reacted in every start, or in effect in its lowest structure, is missing. Reactions weren't searched for and no barrier was calculated, so a member with no remark on a lower product may be only metastable too. Members can also differ in their cell, as each one's coverage shows, and unlike surfaces in their slab's thickness and in how fully they're ended."], "members": [{"member": "Mo(110), with half a layer of O in threefold hollows (2×1)", "note": "0.9 per nm²; N bonded to the surface's Mo at 2.34 Å; its class is unchecked against measurements", "r²SCAN+rVV10": -1.6, "rev-vdW-DF2": -1.46, "vdW-DF2": -1.2}, {"member": "Ru(0001), with a quarter layer of O in hcp hollows (2×2)", "note": "1.0 per nm²; N bonded to the surface's Ru at 2.22 Å, hydrogen-bonded; its class is unchecked against measurements", "r²SCAN+rVV10": -1.97, "rev-vdW-DF2": -1.77, "vdW-DF2": -1.43}, {"member": "W(110), with half a layer of O in threefold hollows (2×1)", "note": "0.9 per nm²; N bonded to the surface's W at 2.32 Å; its class is unchecked against measurements", "r²SCAN+rVV10": -1.59, "rev-vdW-DF2": -1.44, "vdW-DF2": -1.16}], "agreement": {"margin": 0.05, "all methods": {"on_each_member's_sign": {"agree": 3, "disagree": 0}, "on_each_pair's_order": {"agree": 2, "disagree": 0, "too_close_to_tell": 1}}, "rev-vdW-DF2 against r²SCAN+rVV10": {"on_each_member's_sign": {"agree": 3, "disagree": 0}, "on_each_pair's_order": {"agree": 2, "disagree": 0, "too_close_to_tell": 1}, "mean_difference": 0.163, "mean_absolute_difference_as_percent_of_the_mean_size": 9.5, "mean_absolute_difference_in_changes_between_members_as_percent_of_their_mean_size": 15.8}, "vdW-DF2 against r²SCAN+rVV10": {"on_each_member's_sign": {"agree": 3, "disagree": 0}, "on_each_pair's_order": {"agree": 2, "disagree": 0, "too_close_to_tell": 1}, "mean_difference": 0.457, "mean_absolute_difference_as_percent_of_the_mean_size": 26.6, "mean_absolute_difference_in_changes_between_members_as_percent_of_their_mean_size": 36.8}}}]}